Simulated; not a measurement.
{"material": "amorphous Si₄₉Ta₃₃Mg₁₃Ti₅ oxide", "family": "silicate, aluminate and oxynitride glasses", "design": {"Al": 0, "Mg": 13, "Sr": 0, "La": 0, "Y": 0, "Sc": 0, "Ta": 33, "Ti": 5, "nitrogen": 0}, "nominal_atomic_percent": {"Si": 16.14, "Ta": 10.87, "Mg": 4.28, "Ti": 1.65, "O": 67.05}, "method": "One small cell of this glass, which a learned potential quenched from the melt. r²SCAN in the DFT code relaxed the atoms without spin, in a cell whose volume the potential had set, and HSE06 was run on the result. A gap lies between a cell's highest filled and lowest empty levels at Γ, so tail and defect states count. The formation energy is from the elements' crystals and O₂ and N₂ molecules, with no correction. The quench is many orders of magnitude faster than any real melt's, and the glass has no hydrogen or pores, so a deposited film may be denser or lighter. This composition may crystallise or unmix when it is really melted.", "check_against_measurements": "None of these values has been checked against measurements.", "atoms_in_the_cell": {"Mg": 4, "O": 52, "Si": 13, "Ta": 8, "Ti": 1}, "shows_crystalline_order": false, "formation_energy_ev_per_atom": -2.93, "r2scan_gap_ev": 3.799, "hse06_gap_ev": 4.994, "relaxation": {"converged": true, "steps": 9, "energy_change_ev": -0.178, "largest_force_left_ev_per_angstrom": 0.037}, "structure_from_the_learned_potential": {"cubic_cell_side_angstrom": 10.49, "positions_angstrom": {"Mg": [[0.568, 0.364, 3.797], [9.144, 4.081, 0.121], [8.187, 7.251, 8.98], [5.782, 4.627, 9.203]], "O": [[1.9, 8.396, 1.142], [4.55, 4.718, 7.744], [8.482, 7.724, 5.304], [6.06, 6.12, 1.829], [2.515, 0.196, 2.356], [10.044, 6.891, 7.632], [5.722, 1.543, 6.523], [8.237, 3.99, 2.408], [6.562, 1.256, 9.077], [4.196, 7.231, 0.282], [3.67, 5.83, 5.395], [1.795, 6.598, 9.976], [1.912, 5.457, 7.311], [9.449, 6.002, 9.984], [5.509, 9.165, 8.87], [6.669, 7.475, 7.198], [6.554, 8.512, 0.796], [2.382, 3.036, 10.271], [9.34, 1.644, 2.988], [8.081, 0.565, 7.069], [0.206, 3.907, 9.186], [6.482, 6.453, 9.679], [1.681, 1.908, 7.755], [3.272, 2.771, 2.146], [9.806, 4.239, 6.581], [2.991, 0.812, 5.773], [0.707, 6.461, 5.178], [10.419, 4.024, 3.908], [8.243, 9.31, 9.08], [4.944, 0.389, 3.786], [3.968, 7.272, 7.59], [3.43, 7.038, 2.688], [0.054, 10.331, 1.746], [0.487, 1.539, 5.306], [4.706, 4.16, 0.432], [1.681, 0.367, 10.307], [8.164, 3.049, 4.902], [7.204, 3.936, 0.018], [5.257, 4.439, 3.439], [7.514, 5.36, 5.989], [5.895, 2.295, 2.114], [9.888, 0.963, 8.9], [4.999, 9.241, 6.283], [10.048, 2.275, 0.6], [6.037, 7.098, 4.609], [7.506, 3.188, 7.497], [2.23, 3.386, 5.635], [4.994, 0.248, 0.696], [2.492, 5.267, 1.359], [0.433, 9.111, 4.589], [8.025, 0.438, 0.883], [10.154, 9.423, 7.209]], "Si": [[8.222, 3.943, 6.252], [3.565, 5.754, 7.076], [9.407, 1.027, 1.436], [2.742, 6.929, 0.979], [1.803, 1.848, 6.128], [7.167, 6.905, 5.742], [6.955, 1.629, 7.56], [3.164, 3.863, 0.921], [9.064, 3.17, 3.553], [1.607, 9.972, 1.18], [5.799, 7.097, 0.513], [9.123, 10.299, 8.086], [5.243, 8.276, 7.568]], "Ta": [[0.813, 4.631, 5.505], [10.245, 8.043, 5.866], [0.534, 5.803, 8.903], [4.322, 1.145, 2.192], [0.948, 2.0, 9.48], [6.59, 10.142, 10.215], [6.357, 4.066, 1.711], [4.625, 6.138, 3.78]], "Ti": [[4.712, 0.377, 5.597]]}}, "structure_relaxed_by_dft": {"cubic_cell_side_angstrom": 10.49, "positions_angstrom": {"Mg": [[0.511, 0.349, 3.804], [9.121, 4.063, 0.123], [8.203, 7.272, 9.043], [5.719, 4.624, 9.218]], "O": [[1.893, 8.393, 1.126], [4.52, 4.684, 7.741], [8.496, 7.699, 5.286], [6.059, 6.124, 1.814], [2.556, 0.166, 2.351], [10.071, 6.908, 7.667], [5.725, 1.572, 6.519], [8.253, 3.977, 2.38], [6.597, 1.231, 9.058], [4.194, 7.196, 0.25], [3.64, 5.844, 5.404], [1.788, 6.573, 9.983], [1.905, 5.434, 7.327], [9.437, 5.988, 10.011], [5.521, 9.183, 8.873], [6.673, 7.534, 7.179], [6.569, 8.488, 0.733], [2.366, 3.08, 10.267], [9.351, 1.643, 3.003], [8.086, 0.544, 7.038], [0.151, 3.879, 9.195], [6.471, 6.439, 9.648], [1.684, 1.951, 7.751], [3.275, 2.748, 2.133], [9.832, 4.241, 6.573], [3.004, 0.832, 5.807], [0.762, 6.487, 5.169], [10.419, 4.021, 3.94], [8.257, 9.333, 9.086], [4.967, 0.424, 3.803], [3.985, 7.25, 7.604], [3.456, 7.072, 2.661], [0.067, 10.333, 1.779], [0.503, 1.475, 5.324], [4.701, 4.159, 0.446], [1.673, 0.397, 10.335], [8.165, 3.09, 4.888], [7.172, 3.949, 0.007], [5.127, 4.446, 3.365], [7.519, 5.367, 6.065], [5.909, 2.31, 2.112], [9.914, 0.958, 8.863], [4.957, 9.256, 6.291], [10.053, 2.259, 0.607], [6.059, 7.062, 4.6], [7.557, 3.154, 7.486], [2.22, 3.389, 5.61], [5.022, 0.258, 0.713], [2.492, 5.266, 1.394], [0.392, 9.091, 4.555], [8.034, 0.428, 0.892], [10.134, 9.422, 7.165]], "Si": [[8.241, 3.944, 6.255], [3.553, 5.736, 7.083], [9.42, 1.02, 1.446], [2.751, 6.93, 0.992], [1.798, 1.863, 6.128], [7.163, 6.911, 5.755], [6.973, 1.607, 7.54], [3.165, 3.867, 0.934], [9.07, 3.18, 3.542], [1.619, 9.977, 1.19], [5.796, 7.071, 0.485], [9.131, 10.3, 8.065], [5.228, 8.288, 7.572]], "Ta": [[0.832, 4.664, 5.516], [10.249, 8.036, 5.852], [0.503, 5.791, 8.937], [4.335, 1.149, 2.209], [0.95, 2.023, 9.477], [6.605, 10.137, 10.23], [6.349, 4.08, 1.691], [4.602, 6.142, 3.782]], "Ti": [[4.71, 0.394, 5.614]]}}, "run_times": ["a learned potential's quench at 7 K/ps in LAMMPS, 4 melts to a run, 4 runs (399 to 401 atoms): 4,352 to 4,411 s each on 4 vCPUs (AMD EPYC).", "a learned potential's quench of 6 small cells in LAMMPS (79 atoms): 252 s on 4 vCPUs (AMD EPYC).", "r²SCAN relaxation, 6 runs (78 to 83 atoms): 34 to 137 s each on 16 vCPUs (AMD EPYC, Intel Xeon).", "r²SCAN single point, 6 runs (78 to 83 atoms): 6 to 26 s each on 16 vCPUs (AMD EPYC, Intel Xeon).", "HSE06 single point, 6 runs (78 to 83 atoms): 13 to 62 s each on 16 vCPUs (AMD EPYC, Intel Xeon)."]}